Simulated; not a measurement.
{"formula": "Nb3Si(PO4)6", "space_group": "R3", "property": "infrared spectrum", "method": {"name": "PBEsol+U (U = 3.5 eV on Nb), from the harmonic vibrations at Γ and the Born charges", "program": "dft", "known_error": "In our tests of r²SCAN on 200 measured infrared and Raman lines of 41 crystals, half of the frequencies were within 1.6% and nine in ten within 7%, soft ones worst, but no intensity was compared with a measurement; none of those tests was on a magnet or was in PBEsol+U."}, "notes": ["By symmetry, the optical modes are 33A + 33E, seen in both Raman and infrared spectra.", "Only a few kinds of bond are examined in naming a mode's motion, so it may also stretch others.", "The lines are at their harmonic, transverse frequencies, and a negative one is imaginary. Stability away from Γ wasn't calculated. Intensities are areas, averaged over directions and for a mole of the formula as it's written. A relative one has the largest as 100. Brackets give the direction of the field that is absorbed. Only the main shares of the kinetic energy are given.", "The remaining notes are on the crystal's structure and ground state.", "r²SCAN can choose the wrong magnetic order, or give one to a crystal that really has none."], "caution": "The crystal's structure or ground state is in some doubt; see the notes after the results.", "structure": {"cell": {"a": 8.557, "c": 21.69}, "sites": [["Nb", "3a", 0, 0, 0], ["Nb", "3a", 0, 0, 0.2176], ["Nb", "3a", 0, 0, 0.498], ["Si", "3a", 0, 0, 0.7158], ["P", "9b", 0.0527, 0.3614, 0.7754], ["P", "9b", 0.0632, 0.6719, 0.2794], ["O", "9b", 0.0081, 0.1917, 0.0528], ["O", "9b", 0.036, 0.8389, 0.5542], ["O", "9b", 0.0172, 0.1726, 0.7645], ["O", "9b", 0.061, 0.8472, 0.2718], ["O", "9b", 0.153, 0.4629, 0.1175], ["O", "9b", 0.1505, 0.684, 0.6185], ["O", "9b", 0.1692, 0.4439, 0.8325], ["O", "9b", 0.1711, 0.6834, 0.3363]], "relaxed_in": "r²SCAN", "starting_structure": "a guess, made by putting other elements into another crystal's structure, and relaxing or resizing it with learned potentials"}, "values": {"infrared_active_lines": 66, "strongest_line_cm-1": null, "as_calculated_for_the_unstable_structure": {"strongest_line_cm-1": 915, "its_intensity_km_per_mol": 11162, "total_intensity_km_per_mol": 52014, "highest_polar_longitudinal_frequency_cm-1": 1285, "lines": [{"frequency_cm-1": -275, "symmetry": "E (⊥ c)", "relative_intensity": 14, "raman_active": true, "kinetic_energy": "O 90%"}, {"frequency_cm-1": 55, "symmetry": "E (⊥ c)", "relative_intensity": 0, "raman_active": true, "kinetic_energy": "O 90%", "motion": "turns PO₄ groups"}, {"frequency_cm-1": 66, "symmetry": "A (∥ c)", "relative_intensity": 0, "raman_active": true, "kinetic_energy": "O 97%", "motion": "turns PO₄ groups"}, {"frequency_cm-1": 119, "symmetry": "E (⊥ c)", "relative_intensity": 0, "raman_active": true, "kinetic_energy": "O 83%"}, {"frequency_cm-1": 119, "symmetry": "A (∥ c)", "relative_intensity": 0, "raman_active": true, "kinetic_energy": "O 76%, Nb 22%", "motion": "turns PO₄ groups"}, {"frequency_cm-1": 133, "symmetry": "E (⊥ c)", "relative_intensity": 0, "raman_active": true, "kinetic_energy": "O 83%"}, {"frequency_cm-1": 145, "symmetry": "A (∥ c)", "relative_intensity": 0, "raman_active": true, "kinetic_energy": "O 59%, P 22%, Nb 19%", "motion": "shifts PO₄ groups"}, {"frequency_cm-1": 156, "symmetry": "A (∥ c)", "relative_intensity": 0, "raman_active": true, "kinetic_energy": "Nb 39%, O 38%, P 22%"}, {"frequency_cm-1": 159, "symmetry": "E (⊥ c)", "relative_intensity": 0, "raman_active": true, "kinetic_energy": "O 42%, Nb 42%, P 15%"}, {"frequency_cm-1": 167, "symmetry": "A (∥ c)", "relative_intensity": 0, "raman_active": true, "kinetic_energy": "O 89%", "motion": "turns PO₄ groups"}, {"frequency_cm-1": 174, "symmetry": "E (⊥ c)", "relative_intensity": 2, "raman_active": true, "kinetic_energy": "O 58%, Nb 28%"}, {"frequency_cm-1": 178, "symmetry": "A (∥ c)", "relative_intensity": 0, "raman_active": true, "kinetic_energy": "O 68%, P 15%"}, {"frequency_cm-1": 192, "symmetry": "A (∥ c)", "relative_intensity": 0, "raman_active": true, "kinetic_energy": "O 82%", "motion": "turns PO₄ groups"}, {"frequency_cm-1": 195, "symmetry": "E (⊥ c)", "relative_intensity": 0, "raman_active": true, "kinetic_energy": "O 56%, Nb 21%, P 18%"}, {"frequency_cm-1": 217, "symmetry": "E (⊥ c)", "relative_intensity": 0, "raman_active": true, "kinetic_energy": "O 88%", "motion": "turns PO₄ groups"}, {"frequency_cm-1": 236, "symmetry": "A (∥ c)", "relative_intensity": 0, "raman_active": true, "kinetic_energy": "O 82%"}, {"frequency_cm-1": 237, "symmetry": "E (⊥ c)", "relative_intensity": 4, "raman_active": true, "kinetic_energy": "O 67%, Nb 20%"}, {"frequency_cm-1": 246, "symmetry": "A (∥ c)", "relative_intensity": 6, "raman_active": true, "kinetic_energy": "O 66%, Nb 30%"}, {"frequency_cm-1": 255, "symmetry": "E (⊥ c)", "relative_intensity": 5, "raman_active": true, "kinetic_energy": "O 72%, Nb 22%"}, {"frequency_cm-1": 261, "symmetry": "A (∥ c)", "relative_intensity": 1, "raman_active": true, "kinetic_energy": "O 64%, Nb 27%"}, {"frequency_cm-1": 297, "symmetry": "E (⊥ c)", "relative_intensity": 1, "raman_active": true, "kinetic_energy": "O 89%"}, {"frequency_cm-1": 297, "symmetry": "A (∥ c)", "relative_intensity": 4, "raman_active": true, "kinetic_energy": "O 75%, Nb 21%"}, {"frequency_cm-1": 303, "symmetry": "E (⊥ c)", "relative_intensity": 13, "raman_active": true, "kinetic_energy": "O 79%"}, {"frequency_cm-1": 309, "symmetry": "A (∥ c)", "relative_intensity": 4, "raman_active": true, "kinetic_energy": "O 68%, Nb 25%"}, {"frequency_cm-1": 324, "symmetry": "E (⊥ c)", "relative_intensity": 11, "raman_active": true, "kinetic_energy": "O 70%, Nb 22%"}, {"frequency_cm-1": 335, "symmetry": "A (∥ c)", "relative_intensity": 5, "raman_active": true, "kinetic_energy": "O 91%", "motion": "turns PO₄ groups"}, {"frequency_cm-1": 344, "symmetry": "E (⊥ c)", "relative_intensity": 13, "raman_active": true, "kinetic_energy": "O 82%"}, {"frequency_cm-1": 362, "symmetry": "E (⊥ c)", "relative_intensity": 9, "raman_active": true, "kinetic_energy": "O 92%", "motion": "bends PO₄ groups"}, {"frequency_cm-1": 365, "symmetry": "A (∥ c)", "relative_intensity": 6, "raman_active": true, "kinetic_energy": "O 74%, Si 17%"}, {"frequency_cm-1": 376, "symmetry": "A (∥ c)", "relative_intensity": 7, "raman_active": true, "kinetic_energy": "O 81%"}, {"frequency_cm-1": 392, "symmetry": "E (⊥ c)", "relative_intensity": 10, "raman_active": true, "kinetic_energy": "O 81%", "motion": "bends PO₄ groups"}, {"frequency_cm-1": 401, "symmetry": "E (⊥ c)", "relative_intensity": 6, "raman_active": true, "kinetic_energy": "O 87%", "motion": "bends PO₄ groups"}, {"frequency_cm-1": 409, "symmetry": "A (∥ c)", "relative_intensity": 0, "raman_active": true, "kinetic_energy": "O 96%", "motion": "bends PO₄ groups"}, {"frequency_cm-1": 419, "symmetry": "A (∥ c)", "relative_intensity": 0, "raman_active": true, "kinetic_energy": "O 94%", "motion": "bends PO₄ groups"}, {"frequency_cm-1": 420, "symmetry": "E (⊥ c)", "relative_intensity": 2, "raman_active": true, "kinetic_energy": "O 89%", "motion": "bends PO₄ groups"}, {"frequency_cm-1": 447, "symmetry": "E (⊥ c)", "relative_intensity": 9, "raman_active": true, "kinetic_energy": "O 65%, Si 23%", "motion": "bends PO₄ groups"}, {"frequency_cm-1": 456, "symmetry": "A (∥ c)", "relative_intensity": 1, "raman_active": true, "kinetic_energy": "O 94%", "motion": "bends PO₄ groups"}, {"frequency_cm-1": 480, "symmetry": "A (∥ c)", "relative_intensity": 3, "raman_active": true, "kinetic_energy": "O 57%, Si 21%"}, {"frequency_cm-1": 521, "symmetry": "E (⊥ c)", "relative_intensity": 0, "raman_active": true, "kinetic_energy": "O 58%, P 40%", "motion": "bends PO₄ groups"}, {"frequency_cm-1": 542, "symmetry": "E (⊥ c)", "relative_intensity": 0, "raman_active": true, "kinetic_energy": "P 50%, O 48%", "motion": "bends PO₄ groups"}, {"frequency_cm-1": 542, "symmetry": "A (∥ c)", "relative_intensity": 1, "raman_active": true, "kinetic_energy": "O 52%, P 44%", "motion": "bends PO₄ groups"}, {"frequency_cm-1": 564, "symmetry": "A (∥ c)", "relative_intensity": 2, "raman_active": true, "kinetic_energy": "O 45%, P 37%", "motion": "bends PO₄ groups"}, {"frequency_cm-1": 568, "symmetry": "A (∥ c)", "relative_intensity": 0, "raman_active": true, "kinetic_energy": "O 50%, P 49%", "motion": "bends PO₄ groups"}, {"frequency_cm-1": 574, "symmetry": "E (⊥ c)", "relative_intensity": 4, "raman_active": true, "kinetic_energy": "O 51%, P 33%", "motion": "bends PO₄ groups"}, {"frequency_cm-1": 587, "symmetry": "E (⊥ c)", "relative_intensity": 0, "raman_active": true, "kinetic_energy": "O 56%, P 35%", "motion": "bends PO₄ groups"}, {"frequency_cm-1": 594, "symmetry": "A (∥ c)", "relative_intensity": 0, "raman_active": true, "kinetic_energy": "O 53%, P 31%", "motion": "bends PO₄ groups"}, {"frequency_cm-1": 602, "symmetry": "E (⊥ c)", "relative_intensity": 0, "raman_active": true, "kinetic_energy": "O 57%, P 29%", "motion": "bends PO₄ groups"}, {"frequency_cm-1": 611, "symmetry": "A (∥ c)", "relative_intensity": 5, "raman_active": true, "kinetic_energy": "O 57%, P 42%", "motion": "bends PO₄ groups"}, {"frequency_cm-1": 654, "symmetry": "E (⊥ c)", "relative_intensity": 0, "raman_active": true, "kinetic_energy": "O 53%, P 28%, Si 16%", "motion": "bends PO₄ groups"}, {"frequency_cm-1": 667, "symmetry": "A (∥ c)", "relative_intensity": 0, "raman_active": true, "kinetic_energy": "O 54%, P 25%, Si 16%", "motion": "bends PO₄ groups"}, {"frequency_cm-1": 863, "symmetry": "E (⊥ c)", "relative_intensity": 25, "raman_active": true, "kinetic_energy": "O 56%, P 43%", "motion": "stretches P–O antisymmetrically"}, {"frequency_cm-1": 915, "symmetry": "E (⊥ c)", "relative_intensity": 100, "raman_active": true, "kinetic_energy": "O 64%, P 35%", "motion": "stretches P–O antisymmetrically"}, {"frequency_cm-1": 925, "symmetry": "A (∥ c)", "relative_intensity": 51, "raman_active": true, "kinetic_energy": "O 64%, P 35%", "motion": "stretches P–O antisymmetrically"}, {"frequency_cm-1": 938, "symmetry": "E (⊥ c)", "relative_intensity": 18, "raman_active": true, "kinetic_energy": "O 69%, P 31%", "motion": "stretches P–O antisymmetrically"}, {"frequency_cm-1": 999, "symmetry": "A (∥ c)", "relative_intensity": 12, "raman_active": true, "kinetic_energy": "O 63%, P 36%", "motion": "stretches P–O antisymmetrically"}, {"frequency_cm-1": 1015, "symmetry": "E (⊥ c)", "relative_intensity": 25, "raman_active": true, "kinetic_energy": "O 65%, P 35%", "motion": "stretches P–O antisymmetrically"}, {"frequency_cm-1": 1028, "symmetry": "E (⊥ c)", "relative_intensity": 6, "raman_active": true, "kinetic_energy": "O 76%, P 23%", "motion": "stretches P–O"}, {"frequency_cm-1": 1060, "symmetry": "A (∥ c)", "relative_intensity": 6, "raman_active": true, "kinetic_energy": "O 84%", "motion": "stretches P–O"}, {"frequency_cm-1": 1065, "symmetry": "E (⊥ c)", "relative_intensity": 8, "raman_active": true, "kinetic_energy": "O 89%", "motion": "stretches P–O"}, {"frequency_cm-1": 1081, "symmetry": "E (⊥ c)", "relative_intensity": 0, "raman_active": true, "kinetic_energy": "O 85%", "motion": "stretches P–O"}, {"frequency_cm-1": 1098, "symmetry": "A (∥ c)", "relative_intensity": 0, "raman_active": true, "kinetic_energy": "O 98%", "motion": "stretches P–O symmetrically"}, {"frequency_cm-1": 1124, "symmetry": "E (⊥ c)", "relative_intensity": 38, "raman_active": true, "kinetic_energy": "O 70%, P 30%", "motion": "stretches P–O antisymmetrically"}, {"frequency_cm-1": 1131, "symmetry": "A (∥ c)", "relative_intensity": 18, "raman_active": true, "kinetic_energy": "O 74%, P 26%", "motion": "stretches P–O antisymmetrically"}, {"frequency_cm-1": 1188, "symmetry": "A (∥ c)", "relative_intensity": 1, "raman_active": true, "kinetic_energy": "O 71%, P 29%", "motion": "stretches P–O antisymmetrically"}, {"frequency_cm-1": 1194, "symmetry": "A (∥ c)", "relative_intensity": 1, "raman_active": true, "kinetic_energy": "O 70%, P 30%", "motion": "stretches P–O antisymmetrically"}, {"frequency_cm-1": 1283, "symmetry": "A (∥ c)", "relative_intensity": 0, "raman_active": true, "kinetic_energy": "O 69%, P 31%", "motion": "stretches P–O antisymmetrically"}]}}, "ground_state": {"method": "r²SCAN", "program": "dft", "energy_above_hull_meV_per_atom": 3, "magnetic_order": "ferromagnetic", "kind_of_order_is_decided_in_this_method": false}, "notes_on_the_results": {"notes": ["In r²SCAN the gap is under 0.3 eV, so the crystal was relaxed again in PBEsol+U, with a U of 3.5 eV on Nb. These results are for that crystal, and the structure that is given is the one from which it began. The new cell is 0.8% larger, and its gap on the k-mesh is 1.38 eV.", "No line or strength counts as a value, since the structure is unstable.", "The Born charges, as means over directions and each element's atoms, are 6.57 for Nb, 4.92 for Si, 4.60 for P and −2.18 for O. A line's dipole needn't follow from the mean Born charges, since their principal values run from 5.09 to 7.37 for Nb, from 3.16 to 5.71 for P and from −5.22 to −0.80 for O.", "An imaginary frequency means that in PBEsol+U the crystal would distort along that vibration.", "The remaining notes are on the crystal's structure and ground state.", "The magnetic order is undecided, since the lowest states are too close to rank with confidence. The spins lie 8.6 Å or more apart and hardly couple, so they would be paramagnetic at all but the lowest temperatures.", "Without a U, the gap in r²SCAN of a compound with moments on an open d shell can be several times too narrow."]}, "run_times": {"this_property": ["PBEsol+U single point, 2 runs (34 atoms, 3×3×3 k-mesh, spin-polarised): 22 to 46 s each on 4 vCPUs (Intel Xeon).", "PBEsol+U single point (34 atoms, 98 k-points, spin-polarised): 15 s on 16 vCPUs (AMD EPYC).", "PBEsol+U search for the lowest filling of the orbitals (34 atoms, 9 k-points, spin-polarised, light settings): 3.1 min on 4 vCPUs (Intel Xeon).", "PBEsol+U relaxation (34 atoms, 3×3×3 k-mesh, spin-polarised, 9 steps): 46 s on 16 vCPUs (Intel Xeon).", "PBEsol+U single point with band energies, 2 runs (34 atoms, 98 k-points, spin-polarised): 24 s (bands at 27 k-points) and 71 s (bands at 44 k-points) on 16 vCPUs.", "PBEsol+U DFPT Γ-point phonons, permittivity and Born charges with their ground state (34 atoms, 4×4×4 k-mesh, 4×4×4 k-mesh for the field's response in a reduced basis, spin-polarised): 65 min on 32 vCPUs (AMD EPYC).", "Together these used 36 vCPU-hours."]}}